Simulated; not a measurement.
{"formula": "Nb9Te2S3", "space_group": "P2_1/m", "property": "Bader charges", "method": {"name": "r²SCAN, with Bader's analysis of the density", "program": "our DFT code", "known_error": "In our tests on over 100 crystals, our DFT code's and VASP's mean charges of an element differed by 0.01 e in the median, and by about 0.3 e at most, in perchlorates, where our DFT code's match a calculation with all the electrons."}, "notes": ["Sites are numbered by element in the order of the structure's list, and are given only where an element's atoms differ by 0.05 e or more.", "A Bader charge is not an oxidation state: in a salt it's usually smaller, and in an alloy it also counts how the atoms share the space.", "Our own script averages the atoms' charges, and gives any maximum of the density on a bond between two like atoms of a non-metal or metalloid to those atoms.", "Electrons between the atoms, as in an electride, count as an atom's unless the density has a maximum there.", "The values leave out spin–orbit coupling."], "values": {"mean_charges_e": {"Nb": 0.59, "Te": -0.7, "S": -1.3}, "charges_of_unlike_sites_e": {"Nb1": 0.22, "Nb2": 0.93, "Nb3": 0.27, "Nb4": 0.53, "Nb5": 1.01, "Nb6": 0.95, "Nb7": 0.27, "Nb8": 0.83, "Nb9": 0.3, "S1": -1.26, "S2": -1.1, "S3": -1.56}, "mean_basin_volumes_Å3": {"Nb": 16.2, "Te": 32.4, "S": 19.4}}, "structure": {"cell": {"a": 12.38, "b": 3.442, "c": 13.651, "beta": 112.28}, "sites": [["Nb", "2e", 0.0197, 0.25, 0.0917], ["Nb", "2e", 0.0531, 0.25, 0.4382], ["Nb", "2e", 0.1764, 0.25, 0.9524], ["Nb", "2e", 0.2503, 0.25, 0.3105], ["Nb", "2e", 0.4077, 0.25, 0.9128], ["Nb", "2e", 0.4199, 0.25, 0.1504], ["Nb", "2e", 0.7833, 0.25, 0.8667], ["Nb", "2e", 0.8321, 0.25, 0.2188], ["Nb", "2e", 0.9548, 0.25, 0.7352], ["Te", "2e", 0.5588, 0.25, 0.6713], ["Te", "2e", 0.7489, 0.25, 0.5216], ["S", "2e", 0.1063, 0.25, 0.6364], ["S", "2e", 0.6358, 0.25, 0.2303], ["S", "2e", 0.6632, 0.25, 0.9903]], "relaxed_in": "r²SCAN", "starting_structure": "a guess, made by putting other elements into another crystal's structure, and relaxing or resizing it with learned potentials"}, "ground_state": {"method": "r²SCAN", "program": "our DFT code", "energy_above_hull_meV_per_atom": 2, "magnetic_order": "none"}, "run_times": {"this_property": ["Our DFT code, r²SCAN single point with Bader charges (28 atoms, 168 k-points): 35 s on 16 vCPUs (AMD EPYC)."]}}